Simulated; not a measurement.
{"film": "amorphous In–Zn oxide (In:Zn = 1:5)", "defect": "an added N₂ molecule", "series": "N₂ molecules in amorphous In–Zn oxide (In:Zn = 1:5), from site to site", "method": "Plane-wave PAW DFT in our DFT code, at the one k-point (¼, ¼, ¼) and at the film's own fixed lattice. r²SCAN found the structures, with the middle of a smooth cutoff at 330 eV in the searches and then at 540 eV. HSE06, DD-PBE0 and HISS are single points at those structures, at 510 eV. DD-PBE0 has 1/ε∞ = 0.253 of exact exchange, by the film's calculated ε∞, and HISS is a double range-separated hybrid. An even number of electrons was relaxed without spin, and then tested for a lower magnetic state in r²SCAN, but not in the hybrids. \"HSE06, relaxed\" is no single point, but has each structure converged again in HSE06. At each charge DFT relaxed starting structures about the site. Where a first round of those gave a form of the wanted sort, with an even number of electrons, a learned potential proposed more. The lowest form of that sort was taken, which needn't be the lowest in the cell. Where hops were searched, it then settled, step by step, into any lower minimum that it reaches with its charge kept, either over less than 0.2 eV or, if that minimum is no hop away, by a way no higher than its lowest hop. The film wasn't annealed about it. Only whole, neutral N₂ was searched. The first starts lay within about 3.5 Å of the chosen O, and were followed wherever they relaxed to. No dispersion correction was added, which would lower a molecule's energy in the film. Its turning and rattling are treated as harmonic vibrations, which is crude in a wide void. A hop moves the defect by over 1.5 Å, or changes which anions are bonded to each other. It keeps its charge all the way, and in r²SCAN has a barrier back of at least 0.15 eV. Ways on which the charge leaves for a band weren't aimed at, and don't count. A hop may only cross the void that it's in, and leaving that can take several times as much, so the lowest doesn't show how mobile it is. It starts beside its cell's widest void, so the barriers to leaving that are probably higher than those between narrower places. A hop's barrier is r²SCAN's highest saddle over the start, with no zero-point energy or correction for images. Where it has several, those within 0.1 eV of that one were tested too, and some lower ones, as where its prefactor is large. Its rate adds the waiting time over any of them that lengthens the wait by a quarter or more in some method. An untested one may still be the slowest. A rate is along that one way, and counts no time in any minimum but the start. A hop's end may fall further. A single hop may be undone, so these aren't the activation energies of diffusion. Climbing-image nudged elastic bands (NEBs) ran towards the likeliest neighbouring minima. A saddle was sought at each hump, and any that converged was relaxed down both sides, until saddles, or NEBs with no hump, joined the two ends, or a few rounds had run. The lowest hops found are given, with each sort of end in turn. Rates are from harmonic transition-state theory with quantum modes and no thermal expansion, times Skodje and Truhlar's tunnelling factor for a parabolic barrier. A prefactor is one saddle's rate divided by exp(−barrier/kT), so it includes the zero-point energy, which the barrier leaves out. Every method's rate has r²SCAN's prefactor, in which any other mode within 15 cm⁻¹ of zero counts as 15. The modes are the whole cell's, at the lower cutoff. Structures and charges are r²SCAN's. A way that was still unjoined after a few rounds of NEBs was dropped, unless those put it under every joined hop, in which case more were run. In, Ga and Zn count as bonded to O, F or N within 2.65, 2.35 and 2.5 Å, and to Cl within 0.35 more. Two anions are bonded within 2.1 Å, or 2.3 with Cl. A metal's count of O leaves out an added O₂. Its bond to O is broken or made if it passes that length by 0.15 Å on both sides.", "film's_making": "The film is modelled by 6 cubic, periodic and stoichiometric cells of 150 atoms, with no surface and no hydrogen of their own. A learned potential cooled each from a melt, at 30 K/ps from 1,900 to 700 K, at no pressure. Most compositions were cooled more slowly, but those like this one then tend to crystallise. 2 more of this film's cells were dropped for beginning to crystallise. r²SCAN relaxed the cells to zero pressure, though a cube keeps a shear stress of about 1 GPa, and aged them: it put a vacancy (neutral, and +2) or a proton at each O, or a hydride beside each metal atom, relaxed, undid that and relaxed again, and kept any form that was over 0.04 eV lower with no O–O or metal–metal bond. A wider search can still find lower ones. A sputtered or ALD film isn't made so, and its structure may differ.", "known_errors": "At 14 sites of seven such defects in two compositions, r²SCAN's search was repeated with about twice the starts and paths. Two, of F and Cl in an O's place, found lower starts and hadn't ended. Of the others' 14 lowest barriers, eight stayed within 0.05 eV, and six fell, by 3 to 23%, so a lower hop is often missed. Converged again in cells four times as large, in r²SCAN at the lower cutoff, 13 barriers moved by 0.06 eV (root mean square; 4% of their mean), and one of them by about 20%. Another, which moves 26 atoms, didn't converge there. At the same structures, 94 r²SCAN barriers, none of them O₂'s, differed in VASP by 0.05 eV (root mean square; 4% of their mean), and the oxide ion's by 9%. Against the RPA at the same structures, 131 barriers of F, Cl, N₂ and the oxide ion differed by 8% in r²SCAN, 4% in HSE06, 5% in DD-PBE0 and 14% in HISS (root mean squares, over their mean of 1.3 eV). These defects' prefactors weren't tested, and nor was the harmonic approximation.", "lab_check": "We know of no measured barrier or rate that is surely this defect's, so these values are unchecked.", "cell": {"atoms": "In12 Zn60 O78", "side_Å": 12.31, "film's_density_g/cm³": 5.92}, "site": "cell 1, site 123, an O that was chosen beside its cell's widest void", "charges": [{"charge": "0", "start": {"it_is": "an N₂ molecule", "bonds": ["N–N at 1.096 Å"], "its_anions": [{"atom": "N", "its_metals_(and_how_many_O_each_has)": "none", "Bader_charge_e": 0.03}, {"atom": "N", "its_metals_(and_how_many_O_each_has)": "Zn at 2.23 Å (3 O)", "Bader_charge_e": -0.13}]}, "search": "24 relaxations at neighbouring places, 13 NEBs and 9 saddles, some of which may be the same", "hops": [{"hop": "N₂ moves to another place", "its_move_Å": 4.05, "saddles_on_the_way": 2, "film's_change": {"furthest_move": "N by 4.20 Å", "move_over_0.5_Å": "2 N, 3 O, 3 In and 1 Zn", "bonds_broken": "2 In–O and 4 Zn–O", "bonds_made": "2 In–O and 1 Zn–O"}, "saddle": {"its_unstable_mode_moves_most": "N", "bonds": ["N–N at 1.100 Å"], "its_anions": [{"atom": "N", "its_metals_(and_how_many_O_each_has)": "Zn at 2.36 Å (4 O)", "Bader_charge_e": -0.01}, {"atom": "N", "its_metals_(and_how_many_O_each_has)": "Zn at 2.15 Å (3 O)", "Bader_charge_e": -0.1}], "atoms_within_3.5_Å_of_the_moving_N_xyz": "N 0.00 0.00 0.00; N -1.03 -0.04 -0.37; Zn 1.53 0.17 -1.51; O -0.99 2.34 -0.08; O 1.21 -1.71 -1.58; O -1.51 -2.11 0.93; Zn -0.49 -2.63 -0.77; Zn -0.95 1.98 1.81; O -0.55 0.35 2.81; O 0.87 1.81 -2.39; Zn -3.06 -0.73 0.62; In -0.40 -1.84 2.71; O 1.65 -2.04 2.20", "imaginary_wavenumber_cm⁻¹": 105}, "end": {"it_is": "an N₂ molecule", "bonds": ["N–N at 1.099 Å"], "its_anions": [{"atom": "N", "its_metals_(and_how_many_O_each_has)": "Zn at 2.36 Å (4 O)", "Bader_charge_e": -0.08}, {"atom": "N", "its_metals_(and_how_many_O_each_has)": "Zn at 2.49 Å (4 O)", "Bader_charge_e": -0.05}]}, "end_over_the_start_eV": {"r²SCAN": 0.77, "HSE06": 0.99, "DD-PBE0": 1.0, "HISS": 1.29, "HSE06, relaxed": 0.99}, "barrier_eV": {"r²SCAN": 1.73, "HSE06": 1.93, "DD-PBE0": 1.94, "HISS": 2.19, "HSE06, relaxed": 1.94}, "barrier's_range_across_methods": {"eV": 0.45, "percent_of_their_mean": 23}, "zero-point_change_eV": -0.07, "rates": {"100 °C": {"prefactor_THz": 86.0, "log10_of_the_rate_per_second": {"r²SCAN": -9.5, "HSE06": -12.2, "DD-PBE0": -12.2, "HISS": -15.6, "HSE06, relaxed": -12.3}, "range_in_decades": 6.1}, "250 °C": {"prefactor_THz": 65.0, "log10_of_the_rate_per_second": {"r²SCAN": -2.9, "HSE06": -4.8, "DD-PBE0": -4.8, "HISS": -7.2, "HSE06, relaxed": -4.9}, "range_in_decades": 4.4}, "400 °C": {"prefactor_THz": 58.0, "log10_of_the_rate_per_second": {"r²SCAN": 0.8, "HSE06": -0.7, "DD-PBE0": -0.7, "HISS": -2.6, "HSE06, relaxed": -0.8}, "range_in_decades": 3.4}}}], "barriers_of_the_other_hops_that_were_found,_in_r²SCAN_at_the_lower_cutoff_eV": [2.61, 3.11, 3.15], "notes": ["While its hops were searched, it settled 0.11 eV under the first search's lowest form, in r²SCAN, and they start from there."]}], "note_on_the_runs": "A run of rough relaxations has up to four, with the time of all and the steps of the longest.", "run_times": ["rough r²SCAN relaxations of a search, in our DFT code, 6 runs (152 atoms): 428 to 1,484 s each on 4 vCPUs (AMD EPYC, AMD EPYC 9755, Intel Xeon).", "rough r²SCAN bands, with their saddles and descents, in our DFT code, 13 runs (152 atoms): 185 to 3,518 s each on 4 vCPUs (AMD EPYC, AMD EPYC 9755, Intel Xeon).", "r²SCAN saddle search and single point, in our DFT code (152 atoms): 325 s on 8 vCPUs (Intel Xeon 6975P-C).", "single points in HSE06, DD-PBE0, HISS, with the search for lower states, in our DFT code, 2 runs (152 atoms): 38 to 41 s each on one H100.", "HSE06 saddle search and single point, in our DFT code (152 atoms): 26 s on one H100.", "r²SCAN relaxation and single point, in our DFT code (152 atoms): 203 s on 8 vCPUs (AMD EPYC 9755).", "HSE06 relaxation and single point, in our DFT code (152 atoms): 24 s on one H100.", "the whole cell's rough r²SCAN force constants, by finite differences, in our DFT code, 2 runs (152 atoms): 155 to 156 s each on one H100."]}